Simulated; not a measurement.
{"material": "Pnma CoB(110) on Ima2 Ba₂In₂O₅(100)", "family": "metals on semiconductors and insulators", "design": {"substrate": "Ba2In2O5", "film": "CoB", "fit": 1}, "method": "One abrupt interface between two stoichiometric slabs in vacuum, at 0 K, with the film strained to the substrate. Indices are on the axes of each space group's standard setting. Each crystal was relaxed beforehand in r²SCAN+rVV10 in VASP. The learned potential PET-MAD ranked its faces and endings, and with D3 chose the arrangement, and but for magnetic metals and some other magnets set the film's thinning and inner displacements and each slab's far face, which DFT holds as they are. r²SCAN+rVV10 in our DFT code (PAW, 480 eV, dipole correction) relaxed up to 6 Å on each side of the interface, and the same atoms of each slab alone, for up to three pairs of endings. The values are those of the pair with the highest work of separation less the cost of its two cuts, which is the potential's less what the bare slabs gain in DFT. Band edges are those of the unstrained bulk crystals in HSE06, plus any spin–orbit shift from r²SCAN in VASP, lined up by the atoms' potentials in each slab's middle, and followed to the interface along any field there.", "check_against_measurements": {"summary": "The barriers were compared with published measurements on 249 pairs, whatever face was measured and with a pair's two barriers related by its measured gap, and were 0.45 eV off for electrons and 0.53 for holes (root mean square), with the largest misses on wide gaps. Their differences between two substrates under one metal beat predicting none, though for electrons only narrowly without the gaps of over 5 eV, but those between two metals on one substrate didn't: they were 0.44 eV off against 0.38, though 70% of those measured at 0.2 eV or more had the right sign. The works were compared with those of 62 pairs, mostly from liquid drops on ceramics or glass and then raised by 28% (the median by which the solid metals' calculated surface energies exceed their liquids' measured surface tensions), and were 0.76 J/m² too high on average, most of all on nitrides, SiC and diamond, and their differences were worse than predicting none (1.04 against 0.54 J/m²). The dipole is unchecked. Where two metals' barriers were calculated to differ by 0.65 eV or more, the measured difference was typically a third of that, so a ranking of metals is the calculation's, and may not hold in real contacts. The 25 electron barriers that were calculated at 0.6 eV or less, with 1.5 eV or more for holes, were 0.5 eV too low on average. About a fifth of the library was added after this comparison: most of its magnets, ordered alloys and semimetals, every crystal of over 24 atoms, and those with Pr, Nd or a noble gas. Eleven electron barriers with those metals, seven of them Cr's, were then 0.77 eV off, or 0.43 without Cr on BN, which was 2.2 eV too low. Three more were stopped unfinished.", "properties": {"electron barrier": {"bar": "missed, with an error in a change of substrate of 0.63 eV, against a bar of 0.40 and 1.31 for predicting no change", "least_change_taken_as_resolved": "0.65 eV"}, "hole barrier": {"bar": "missed, with an error in a change of substrate of 0.80 eV, against a bar of 0.40 and 1.71 for predicting no change", "least_change_taken_as_resolved": "0.8 eV"}}, "failed": {"a barrier's change between two metals on one substrate": "an error of 0.44 eV, against a bar of 0.40 and 0.38 for predicting no change", "work of separation": "an error in a change of 1.04 J/m², against a bar of 0.45 and 0.54 for predicting no change"}}, "known_limit": "Against measurements of liquid metals on crystals with a gap, this method's works of separation did worse than predicting no change. They are those of ideal, clean faces, and can be many times the measured ones, above all on diamond, SiC and nitrides. Our DFT code often warns that a k-mesh, which is shifted off Γ, lacks the crystal's symmetry. For 107 bulk crystals with that warning, the HSE06 gaps were within 0.1 eV of VASP's. Its effect on the slabs is untested.", "warnings": ["Nothing tests how far the two crystals would react in time, or whether this interface could be grown. Other faces, endings or oxygen contents can give very different values."], "caution": "Some of these results are doubtful; see the notes after them.", "substrate": {"formula": "Ba2In2O5", "space_group": "Ima2", "lattice_lengths_A": [16.691, 6.109, 5.96], "face": "(100)", "cells_in_the_ending": 1, "outer_planes_before_relaxing": "InO, O₂ at 1.9 Å, Ba₂ at 2.4 Å (the cut goes through a plane of In₂O₂, and leaves it partly filled, with InO)", "on_the_relaxed_bare_face": "each element's outermost atom lies at a depth of 0.0 Å for O, 0.4 Å for In and 2.4 Å for Ba", "hse06_gap_eV": 2.18, "r2scan_rvv10_gap_without_spin_orbit_coupling_eV": 1.34, "spin_orbit_coupling_included": true, "bare_ionisation_energy_eV": 5.83, "bare_electron_affinity_eV": 3.65}, "film": {"formula": "CoB", "space_group": "Pnma", "lattice_lengths_A": [5.106, 3.041, 3.88], "face": "(110)", "cells_in_the_ending": 1, "outer_planes_before_relaxing": "Co, B₂ at 0.5 Å, Co at 0.9 Å, Co at 1.3 Å", "on_the_relaxed_bare_face": "each element's outermost atom lies at a depth of 0.0 Å for Co and 0.2 Å for B", "note": "The lattice lengths are the unstrained crystal's, and the bare levels the strained film's.", "bare_work_function_eV": 5.26}, "fit": "3 cells of CoB(110) on 2 of Ba₂In₂O₅(100), with [1-10] along [010], in 72.8 Å² and 204 atoms; the film is strained by +2.8% and +2.4% in the plane and −1.5% along its normal", "values": {"electron_barrier_eV": -0.17, "hole_barrier_eV": 2.35, "work_of_separation_J_per_m2": 2.88, "shortest_distance_across_A": 1.34, "interface_dipole_eV": 1.77}, "standard_errors": {"electron_barrier_eV": 0.2, "hole_barrier_eV": 0.2, "interface_dipole_eV": 0.2}, "definitions": {"electron_barrier_eV": "The substrate's conduction edge less the Fermi level.", "hole_barrier_eV": "The Fermi level less the substrate's valence edge.", "work_of_separation_J_per_m2": "The energy to part the interface into two relaxed slabs, with the film still strained.", "shortest_distance_across_A": "The shortest distance between an atom of the substrate and one of the film.", "interface_dipole_eV": "How far joining raises the film's levels against the substrate's, from where a common vacuum level puts them.", "standard_errors": "Rough allowances for tied endings, a field in a slab, charge in r²SCAN's bands or a semimetal's gap on the k-mesh. They aren't statistical, and leave out the method's own error."}, "search": ["the learned potential PET-MAD, with D3's dispersion, relaxed 64 placings of 2 pairs of endings, and has a work of separation of 3.02 J/m² for this one", "Ba₂In₂O₅ ends, before relaxing and in one cell of its face, in InO, O₂ at 1.9 Å, Ba₂ at 2.4 Å (the cut goes through a plane of In₂O₂, and leaves it partly filled, with InO)", "CoB ends, before relaxing and in one cell of its face, in Co, B₂ at 0.5 Å, Co at 0.9 Å, Co at 1.3 Å"], "other_endings": ["in the same DFT with CoB ending in B, Co at 0.4 Å, Co at 0.8 Å, B₂ at 1.2 Å (the cut goes through a plane of B₂, and leaves it partly filled, with B), which ranks 0.56 J/m² behind: electron barrier 1.68 eV, hole barrier 0.50 eV, dipole −0.04 eV and work of separation 2.40 J/m², with a bare work function of 5.29 eV for CoB and B–O nearest across (its joined cell's furthest atom, of O, moved 1.91 Å; less sure, for a field in a slab, a rearranged joined cell, a rearranged bare slab and the start of a reaction or of mixing)"], "bonding": "shortest distance across 1.34 Å (B–O, the film's atom first); contacts within 1.17 times their covalent radii and 0.7 Å of both atoms' shortest: B–O 4.1 per nm² at 1.34–1.40 Å, Co–O 6.9 per nm² at 1.94–2.05 Å, B–In 4.1 per nm² at 2.35–2.43 Å, Co–In 8.2 per nm² at 2.46–3.04 Å, Co–Ba 1.4 per nm² at 3.17 Å", "structure": {"cell_A": [[0.0, 6.109, 0.0], [-11.92, 0.0, 0.0], [0.0, 0.0, 50.4]], "symbols": "In O O O Ba Ba O O In In O O Ba Ba O O In In O O O O Ba Ba O O In In O O Ba Ba O O In In O O O O Ba Ba O O In In O O Ba Ba O O In O In O O O Ba Ba O O In In O O Ba Ba O O In In O O O O Ba Ba O O In In O O Ba Ba O O In In O O O O Ba Ba O O In In O O Ba Ba O O In O Co B B Co Co B B Co Co B B Co Co B B Co Co B B Co Co B B Co Co B B Co Co B B Co Co B B Co Co B B Co Co B B Co Co B B Co Co B B Co Co B B Co Co B B Co Co B B Co Co B B Co Co B B Co Co B B Co Co B B Co Co B B Co Co B B Co Co B B Co Co B B Co", "substrate_atoms": 108, "positions_from_the_learned_potential_A": [[-2.99, 5.39, 7.97], [-2.96, 3.66, 7.27], [-3.03, 0.38, 9.56], [-0.18, 2.77, 10.04], [-0.02, 0.22, 10.37], [-2.91, 2.93, 10.25], [-4.45, 4.61, 12.01], [-1.51, 4.67, 12.06], [-3.01, 0.0, 12.32], [-0.02, 3.1, 12.09], [-4.48, 1.52, 12.29], [-1.54, 1.51, 12.34], [-0.0, 6.02, 14.01], [-2.98, 3.14, 14.01], [-3.14, 5.78, 14.47], [-0.16, 3.38, 14.47], [-5.81, 2.68, 16.36], [-2.83, 0.38, 16.36], [-3.76, 2.25, 16.36], [-0.78, 0.8, 16.36], [-0.16, 3.38, 18.26], [-3.14, 5.78, 18.26], [-2.98, 3.14, 18.72], [-0.0, 6.02, 18.72], [-1.5, 1.5, 20.4], [-4.48, 1.55, 20.4], [-0.03, 3.05, 20.54], [-3.01, 0.0, 20.54], [-1.5, 4.61, 20.67], [-4.48, 4.56, 20.67], [-2.98, 2.97, 22.36], [-0.0, 0.09, 22.36], [-0.16, 2.73, 22.82], [-3.14, 0.33, 22.82], [-2.83, 5.73, 24.71], [-5.81, 3.43, 24.71], [-0.78, 5.31, 24.71], [-3.76, 3.86, 24.71], [-3.14, 0.33, 26.6], [-0.16, 2.73, 26.6], [-0.0, 0.09, 27.06], [-2.98, 2.97, 27.06], [-4.5, 4.56, 28.76], [-1.47, 4.56, 28.78], [-3.01, 6.1, 28.82], [-0.01, 3.05, 28.71], [-4.5, 1.54, 29.02], [-1.47, 1.53, 29.05], [-0.09, 6.04, 30.84], [-3.09, 3.05, 30.72], [-2.89, 5.84, 30.93], [-1.04, 4.34, 32.99], [-3.56, 5.84, 32.8], [-4.43, 1.75, 32.66], [-8.95, 5.39, 7.97], [-8.92, 3.66, 7.27], [-8.99, 0.38, 9.56], [-6.14, 2.77, 10.04], [-5.98, 0.22, 10.37], [-8.88, 2.93, 10.25], [-10.41, 4.61, 12.01], [-7.47, 4.67, 12.06], [-8.97, 0.0, 12.32], [-5.98, 3.1, 12.09], [-10.44, 1.52, 12.29], [-7.5, 1.51, 12.34], [-5.96, 6.02, 14.01], [-8.94, 3.14, 14.01], [-9.1, 5.78, 14.47], [-6.12, 3.38, 14.47], [-11.77, 2.68, 16.36], [-8.79, 0.38, 16.36], [-9.72, 2.25, 16.36], [-6.74, 0.8, 16.36], [-6.12, 3.38, 18.26], [-9.1, 5.78, 18.26], [-8.94, 3.14, 18.72], [-5.96, 6.02, 18.72], [-7.46, 1.5, 20.4], [-10.44, 1.55, 20.4], [-5.99, 3.05, 20.54], [-8.97, 0.0, 20.54], [-7.46, 4.61, 20.67], [-10.44, 4.56, 20.67], [-8.94, 2.97, 22.36], [-5.96, 0.09, 22.36], [-6.12, 2.73, 22.82], [-9.1, 0.33, 22.82], [-8.79, 5.73, 24.71], [-11.77, 3.43, 24.71], [-6.74, 5.31, 24.71], [-9.72, 3.86, 24.71], [-9.1, 0.33, 26.6], [-6.12, 2.73, 26.6], [-5.96, 0.09, 27.06], [-8.94, 2.97, 27.06], [-10.49, 4.58, 28.88], [-7.48, 4.61, 28.76], [-8.99, 0.03, 28.88], [-6.0, 3.07, 28.88], [-10.48, 1.58, 29.1], [-7.47, 1.54, 29.01], [-6.09, 6.09, 30.75], [-8.77, 3.24, 30.83], [-8.86, 5.88, 31.04], [-6.13, 3.39, 31.28], [-8.85, 0.48, 32.94], [-0.4, 1.74, 32.72], [-0.73, 0.04, 43.13], [-2.72, 0.63, 43.01], [-0.67, 4.22, 42.8], [-2.7, 4.8, 42.39], [-11.65, 2.47, 42.14], [-1.7, 3.09, 41.92], [-11.64, 0.45, 41.55], [-1.73, 1.13, 41.22], [-0.71, 4.75, 40.81], [-2.71, 5.42, 40.48], [-0.72, 2.71, 40.35], [-2.69, 3.36, 39.96], [-11.63, 0.96, 39.58], [-1.69, 1.65, 39.22], [-11.62, 4.99, 39.03], [-1.69, 5.68, 38.68], [-0.72, 3.27, 38.31], [-2.7, 3.92, 37.94], [-0.72, 1.19, 37.78], [-2.72, 1.85, 37.38], [-11.62, 5.55, 37.05], [-1.67, 0.08, 36.71], [-11.64, 3.48, 36.47], [-1.69, 4.16, 36.13], [-0.69, 1.7, 35.82], [-2.78, 2.39, 35.37], [-0.68, 5.84, 35.23], [-2.64, 0.42, 34.98], [-11.58, 4.14, 34.5], [-1.7, 4.84, 34.12], [-11.4, 2.05, 33.64], [-1.77, 2.67, 33.75], [-4.7, 0.04, 43.13], [-6.7, 0.63, 43.01], [-4.64, 4.22, 42.8], [-6.67, 4.8, 42.39], [-3.71, 2.47, 42.14], [-5.67, 3.09, 41.92], [-3.69, 0.45, 41.55], [-5.71, 1.13, 41.22], [-4.68, 4.75, 40.81], [-6.68, 5.42, 40.48], [-4.69, 2.71, 40.35], [-6.67, 3.36, 39.96], [-3.68, 0.96, 39.58], [-5.66, 1.65, 39.22], [-3.67, 4.99, 39.03], [-5.66, 5.68, 38.68], [-4.69, 3.27, 38.31], [-6.67, 3.94, 37.94], [-4.7, 1.19, 37.75], [-6.66, 1.88, 37.4], [-3.69, 5.54, 37.04], [-5.68, 0.15, 36.64], [-3.7, 3.48, 36.5], [-5.67, 4.18, 36.13], [-4.73, 1.78, 35.71], [-6.64, 2.44, 35.32], [-4.75, 5.84, 35.16], [-6.7, 0.4, 34.78], [-3.71, 4.1, 34.56], [-5.75, 4.78, 34.1], [-3.72, 2.2, 33.77], [-5.86, 3.04, 33.19], [-8.67, 0.04, 43.13], [-10.67, 0.63, 43.01], [-8.62, 4.22, 42.8], [-10.64, 4.8, 42.39], [-7.68, 2.47, 42.14], [-9.64, 3.09, 41.92], [-7.67, 0.45, 41.55], [-9.68, 1.13, 41.22], [-8.66, 4.75, 40.81], [-10.66, 5.42, 40.48], [-8.66, 2.71, 40.35], [-10.64, 3.36, 39.96], [-7.66, 0.96, 39.58], [-9.63, 1.65, 39.22], [-7.65, 4.99, 39.03], [-9.64, 5.68, 38.68], [-8.66, 3.27, 38.31], [-10.65, 3.92, 37.94], [-8.66, 1.19, 37.78], [-10.64, 1.87, 37.4], [-7.64, 5.57, 37.03], [-9.63, 0.12, 36.69], [-7.62, 3.49, 36.47], [-9.65, 4.12, 36.13], [-8.6, 1.69, 35.83], [-10.75, 2.36, 35.36], [-8.65, 5.77, 35.24], [-10.6, 0.34, 34.91], [-7.64, 4.15, 34.52], [-9.68, 4.68, 34.17], [-7.59, 2.23, 33.87], [-9.58, 2.76, 33.89]], "relaxed_positions_A": [[-2.99, 5.39, 7.97], [-2.96, 3.66, 7.27], [-3.03, 0.38, 9.56], [-0.18, 2.77, 10.04], [-0.02, 0.22, 10.37], [-2.91, 2.93, 10.25], [-4.45, 4.61, 12.01], [-1.51, 4.67, 12.06], [-3.01, 0.0, 12.32], [-0.02, 3.1, 12.09], [-4.48, 1.52, 12.29], [-1.54, 1.51, 12.34], [-0.0, 6.02, 14.01], [-2.98, 3.14, 14.01], [-3.14, 5.78, 14.47], [-0.16, 3.38, 14.47], [-5.81, 2.68, 16.36], [-2.83, 0.38, 16.36], [-3.76, 2.25, 16.36], [-0.78, 0.8, 16.36], [-0.16, 3.38, 18.26], [-3.14, 5.78, 18.26], [-2.98, 3.14, 18.72], [-0.0, 6.02, 18.72], [-1.5, 1.5, 20.4], [-4.48, 1.55, 20.4], [-0.03, 3.05, 20.54], [-3.01, 0.0, 20.54], [-1.5, 4.61, 20.67], [-4.48, 4.56, 20.67], [-2.98, 2.97, 22.36], [-0.0, 0.09, 22.36], [-0.16, 2.73, 22.82], [-3.14, 0.33, 22.82], [-2.83, 5.73, 24.71], [-5.81, 3.43, 24.71], [-0.78, 5.31, 24.71], [-3.76, 3.86, 24.71], [-3.14, 0.33, 26.6], [-0.16, 2.73, 26.6], [-0.0, 0.09, 27.06], [-2.98, 2.97, 27.06], [-4.49, 4.55, 28.74], [-1.46, 4.56, 28.77], [-3.01, 6.09, 28.83], [-0.01, 3.04, 28.71], [-4.49, 1.54, 29.0], [-1.46, 1.52, 29.05], [-0.08, 6.01, 30.88], [-3.06, 3.02, 30.72], [-2.85, 5.82, 30.93], [-1.07, 4.32, 33.0], [-3.6, 5.78, 32.78], [-4.43, 1.71, 32.63], [-8.95, 5.39, 7.97], [-8.92, 3.66, 7.27], [-8.99, 0.38, 9.56], [-6.14, 2.77, 10.04], [-5.98, 0.22, 10.37], [-8.88, 2.93, 10.25], [-10.41, 4.61, 12.01], [-7.47, 4.67, 12.06], [-8.97, 0.0, 12.32], [-5.98, 3.1, 12.09], [-10.44, 1.52, 12.29], [-7.5, 1.51, 12.34], [-5.96, 6.02, 14.01], [-8.94, 3.14, 14.01], [-9.1, 5.78, 14.47], [-6.12, 3.38, 14.47], [-11.77, 2.68, 16.36], [-8.79, 0.38, 16.36], [-9.72, 2.25, 16.36], [-6.74, 0.8, 16.36], [-6.12, 3.38, 18.26], [-9.1, 5.78, 18.26], [-8.94, 3.14, 18.72], [-5.96, 6.02, 18.72], [-7.46, 1.5, 20.4], [-10.44, 1.55, 20.4], [-5.99, 3.05, 20.54], [-8.97, 0.0, 20.54], [-7.46, 4.61, 20.67], [-10.44, 4.56, 20.67], [-8.94, 2.97, 22.36], [-5.96, 0.09, 22.36], [-6.12, 2.73, 22.82], [-9.1, 0.33, 22.82], [-8.79, 5.73, 24.71], [-11.77, 3.43, 24.71], [-6.74, 5.31, 24.71], [-9.72, 3.86, 24.71], [-9.1, 0.33, 26.6], [-6.12, 2.73, 26.6], [-5.96, 0.09, 27.06], [-8.94, 2.97, 27.06], [-10.48, 4.57, 28.88], [-7.48, 4.61, 28.73], [-8.99, 0.03, 28.88], [-5.99, 3.07, 28.92], [-10.46, 1.58, 29.09], [-7.47, 1.53, 28.98], [-6.09, 6.09, 30.73], [-8.76, 3.21, 30.82], [-8.84, 5.89, 31.03], [-6.12, 3.37, 31.21], [-8.79, 0.41, 32.97], [-0.41, 1.8, 32.64], [-0.74, 0.12, 43.14], [-2.73, 0.71, 43.02], [-0.68, 4.3, 42.82], [-2.71, 4.88, 42.41], [-11.67, 2.55, 42.16], [-1.71, 3.17, 41.94], [-11.65, 0.52, 41.57], [-1.74, 1.21, 41.24], [-0.72, 4.83, 40.82], [-2.72, 5.5, 40.5], [-0.73, 2.78, 40.37], [-2.7, 3.44, 39.98], [-11.64, 1.03, 39.6], [-1.7, 1.72, 39.23], [-11.63, 5.07, 39.05], [-1.7, 5.75, 38.7], [-0.73, 3.35, 38.32], [-2.71, 3.98, 37.96], [-0.71, 1.24, 37.79], [-2.71, 1.87, 37.39], [-11.64, 5.59, 37.05], [-1.68, 0.13, 36.71], [-11.67, 3.5, 36.49], [-1.73, 4.17, 36.14], [-0.69, 1.73, 35.79], [-2.76, 2.42, 35.4], [-0.69, 5.84, 35.22], [-2.66, 0.42, 34.94], [-11.6, 4.1, 34.49], [-1.71, 4.85, 34.13], [-11.41, 2.1, 33.57], [-1.79, 2.67, 33.74], [-4.71, 0.12, 43.14], [-6.71, 0.71, 43.02], [-4.66, 4.3, 42.82], [-6.68, 4.88, 42.41], [-3.72, 2.55, 42.16], [-5.68, 3.17, 41.94], [-3.7, 0.52, 41.57], [-5.72, 1.21, 41.24], [-4.7, 4.83, 40.82], [-6.69, 5.5, 40.5], [-4.7, 2.78, 40.37], [-6.68, 3.44, 39.98], [-3.7, 1.03, 39.6], [-5.67, 1.72, 39.23], [-3.68, 5.07, 39.05], [-5.67, 5.75, 38.7], [-4.7, 3.35, 38.32], [-6.68, 4.0, 37.95], [-4.7, 1.25, 37.76], [-6.65, 1.92, 37.41], [-3.72, 5.59, 37.04], [-5.69, 0.18, 36.65], [-3.72, 3.5, 36.52], [-5.71, 4.2, 36.13], [-4.73, 1.78, 35.68], [-6.65, 2.45, 35.33], [-4.77, 5.84, 35.17], [-6.72, 0.38, 34.79], [-3.73, 4.08, 34.55], [-5.76, 4.78, 34.11], [-3.7, 2.16, 33.74], [-5.83, 3.01, 33.17], [-8.69, 0.12, 43.14], [-10.68, 0.71, 43.02], [-8.63, 4.3, 42.82], [-10.66, 4.88, 42.41], [-7.69, 2.55, 42.16], [-9.65, 3.17, 41.94], [-7.68, 0.52, 41.57], [-9.69, 1.21, 41.24], [-8.67, 4.83, 40.82], [-10.67, 5.5, 40.5], [-8.67, 2.78, 40.37], [-10.65, 3.44, 39.98], [-7.67, 1.03, 39.6], [-9.64, 1.72, 39.23], [-7.66, 5.07, 39.05], [-9.65, 5.75, 38.7], [-8.67, 3.35, 38.32], [-10.66, 3.98, 37.96], [-8.66, 1.25, 37.79], [-10.64, 1.89, 37.41], [-7.67, 5.62, 37.05], [-9.65, 0.15, 36.69], [-7.65, 3.52, 36.49], [-9.68, 4.12, 36.14], [-8.62, 1.72, 35.81], [-10.72, 2.37, 35.37], [-8.66, 5.75, 35.27], [-10.61, 0.37, 34.87], [-7.66, 4.14, 34.48], [-9.7, 4.67, 34.19], [-7.57, 2.2, 33.87], [-9.58, 2.72, 33.85]], "largest_force_eV_per_A": 0.063}, "notes_on_the_results": {"warnings": ["Ba₂In₂O₅'s bare levels, and so the dipole, are those of its partly filled plane, and may be far from a real surface's. So may the line-up, where the crystals hardly bond.", "The Fermi level has reached r²SCAN's own conduction band, whose carriers hold it back, so the barriers are less sure. The edges are read just behind the relaxed atoms.", "A negative barrier's size isn't reliable, since the edges were corrected after the charge had settled, and the k-mesh misses the band's extremum. It means that there is little or no barrier, and that the other is about the gap.", "The joined cell has rearranged, moving an atom of O in Ba₂In₂O₅ by 2.7 Å, and another search could end elsewhere.", "The crystals have begun to react or mix, and the values include that. These atoms have lost at least half of their shortest bonds to their own crystal, and are bonded to the other: 1 In of Ba₂In₂O₅ (from O to B) and 1 O of Ba₂In₂O₅ (from In to B).", "Alone, the slab of Ba₂In₂O₅ has rearranged, moving an atom of O by 3.5 Å. Its bare levels are that slab's, and the work is measured against it."]}, "run_times": ["structure search with the learned potential PET-MAD and D3 (204 atoms): 1,023 s on 16 vCPUs (AMD EPYC).", "r²SCAN+rVV10 potentials and edges of a bulk crystal in our DFT code (18 atoms): 17 s on 16 vCPUs (AMD EPYC).", "HSE06 band edges of a bulk crystal in our DFT code (18 atoms): 14 s on 60 vCPUs (AMD EPYC).", "r²SCAN+rVV10 relaxation of a slab in our DFT code, 5 runs (96 to 204 atoms): 145 to 1,621 s each on 16 vCPUs (Intel Xeon).", "r²SCAN+rVV10 single point of a slab in our DFT code, 2 runs (204 atoms): 534 to 560 s each on 60 vCPUs (Intel Xeon).", "r²SCAN+rVV10 single point of a slab in our DFT code, 3 runs (96 to 108 atoms): 116 to 289 s each on 16 vCPUs (Intel Xeon)."]}